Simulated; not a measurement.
{"material": "Pm-3m TmAu(110) on I4₁/amd ZrSiO₄(110)", "family": "metals on semiconductors and insulators", "design": {"substrate": "ZrSiO4", "film": "TmAu", "fit": 1}, "method": "One abrupt interface between two stoichiometric slabs in vacuum, at 0 K, with the film strained to the substrate. Indices are on the axes of each space group's standard setting. Each crystal was relaxed beforehand in r²SCAN+rVV10 in VASP. The learned potential PET-MAD ranked its faces and endings, and with D3 chose the arrangement, and but for magnetic metals and some other magnets set the film's thinning and inner displacements and each slab's far face, which DFT holds as they are. r²SCAN+rVV10 in our DFT code (PAW, 480 eV, dipole correction) relaxed up to 6 Å on each side of the interface, and the same atoms of each slab alone, for up to three pairs of endings. The values are those of the pair with the highest work of separation less the cost of its two cuts, which is the potential's less what the bare slabs gain in DFT. Band edges are those of the unstrained bulk crystals in HSE06, plus any spin–orbit shift from r²SCAN in VASP, lined up by the atoms' potentials in each slab's middle, and followed to the interface along any field there.", "check_against_measurements": {"summary": "The barriers were compared with published measurements on 249 pairs, whatever face was measured and with a pair's two barriers related by its measured gap, and were 0.45 eV off for electrons and 0.53 for holes (root mean square), with the largest misses on wide gaps. Their differences between two substrates under one metal beat predicting none, though for electrons only narrowly without the gaps of over 5 eV, but those between two metals on one substrate didn't: they were 0.44 eV off against 0.38, though 70% of those measured at 0.2 eV or more had the right sign. The works were compared with those of 62 pairs, mostly from liquid drops on ceramics or glass and then raised by 28% (the median by which the solid metals' calculated surface energies exceed their liquids' measured surface tensions), and were 0.76 J/m² too high on average, most of all on nitrides, SiC and diamond, and their differences were worse than predicting none (1.04 against 0.54 J/m²). The dipole is unchecked. Where two metals' barriers were calculated to differ by 0.65 eV or more, the measured difference was typically a third of that, so a ranking of metals is the calculation's, and may not hold in real contacts. The 25 electron barriers that were calculated at 0.6 eV or less, with 1.5 eV or more for holes, were 0.5 eV too low on average. About a fifth of the library was added after this comparison: most of its magnets, ordered alloys and semimetals, every crystal of over 24 atoms, and those with Pr, Nd or a noble gas. Eleven electron barriers with those metals, seven of them Cr's, were then 0.77 eV off, or 0.43 without Cr on BN, which was 2.2 eV too low. Three more were stopped unfinished.", "properties": {"electron barrier": {"bar": "missed, with an error in a change of substrate of 0.63 eV, against a bar of 0.40 and 1.31 for predicting no change", "least_change_taken_as_resolved": "0.65 eV"}, "hole barrier": {"bar": "missed, with an error in a change of substrate of 0.80 eV, against a bar of 0.40 and 1.71 for predicting no change", "least_change_taken_as_resolved": "0.8 eV"}}, "failed": {"a barrier's change between two metals on one substrate": "an error of 0.44 eV, against a bar of 0.40 and 0.38 for predicting no change", "work of separation": "an error in a change of 1.04 J/m², against a bar of 0.45 and 0.54 for predicting no change"}}, "known_limit": "Against measurements of liquid metals on crystals with a gap, this method's works of separation did worse than predicting no change. They are those of ideal, clean faces, and can be many times the measured ones, above all on diamond, SiC and nitrides. Where our DFT code holds a lanthanide's 4f shell in the core, it uses pslibrary's PAW files with an added f projector. That projector was set by agreement with VASP, so a repeat in VASP isn't wholly independent.", "warnings": ["The 4f electrons of Tm are held in the core, as for a trivalent atom, by pslibrary's PAW files with an added f projector that was set by agreement with VASP.", "Nothing tests how far the two crystals would react in time, or whether this interface could be grown. Other faces, endings or oxygen contents can give very different values."], "caution": "Some of these results are doubtful; see the notes after them.", "substrate": {"formula": "ZrSiO4", "space_group": "I4_1/amd", "lattice_lengths_A": [6.605, 6.605, 5.99], "face": "(110)", "cells_in_the_ending": 1, "outer_planes_before_relaxing": "O₂, ZrSi at 0.9 Å, O₂ at 1.7 Å, O₂ at 2.3 Å", "on_the_relaxed_bare_face": "each element's outermost atom lies at a depth of 0.0 Å for O, 0.8 Å for Si and 1.0 Å for Zr", "hse06_gap_eV": 6.49, "r2scan_rvv10_gap_without_spin_orbit_coupling_eV": 5.27, "spin_orbit_coupling_included": true, "bare_ionisation_energy_eV": 9.27, "bare_electron_affinity_eV": 2.78}, "film": {"formula": "TmAu", "space_group": "Pm-3m", "lattice_lengths_A": [3.51, 3.51, 3.51], "face": "(110)", "cells_in_the_ending": 1, "outer_planes_before_relaxing": "TmAu, TmAu at 2.5 Å", "on_the_relaxed_bare_face": "each element's outermost atom lies at a depth of 0.0 Å for Tm and 0.4 Å for Au", "note": "The lattice lengths are the unstrained crystal's, and the bare levels the strained film's.", "bare_work_function_eV": 3.53}, "fit": "7 cells of TmAu(110) on 4 of ZrSiO₄(110), with [2-21] along [1-13], in 111.9 Å² and 262 atoms; the film is strained by −3.6% and −4.8% in the plane and +4.4% along its normal", "values": {"electron_barrier_eV": 1.26, "hole_barrier_eV": 5.23, "work_of_separation_J_per_m2": 1.42, "shortest_distance_across_A": 2.17, "interface_dipole_eV": -0.5}, "standard_errors": {}, "definitions": {"electron_barrier_eV": "The substrate's conduction edge less the Fermi level.", "hole_barrier_eV": "The Fermi level less the substrate's valence edge.", "work_of_separation_J_per_m2": "The energy to part the interface into two relaxed slabs, with the film still strained.", "shortest_distance_across_A": "The shortest distance between an atom of the substrate and one of the film.", "interface_dipole_eV": "How far joining raises the film's levels against the substrate's, from where a common vacuum level puts them."}, "search": ["the learned potential PET-MAD, with D3's dispersion, relaxed 32 placings, and has a work of separation of 1.50 J/m² for this one", "ZrSiO₄ ends, before relaxing and in one cell of its face, in O₂, ZrSi at 0.9 Å, O₂ at 1.7 Å, O₂ at 2.3 Å", "TmAu ends, before relaxing and in one cell of its face, in TmAu, TmAu at 2.5 Å", "the potential has no spin, and was given Y in place of Tm"], "other_endings": [], "bonding": "shortest distance across 2.17 Å (Tm–O, the film's atom first); contacts within 1.17 times their covalent radii and 0.7 Å of both atoms' shortest: Tm–O 10.7 per nm² at 2.17–2.49 Å, Tm–Si 1.8 per nm² at 2.84 Å, Au–Zr 3.6 per nm² at 3.34–3.40 Å", "structure": {"cell_A": [[0.918, 10.084, 0.0], [-11.097, 0.0, 0.0], [0.0, 0.0, 44.8]], "symbols": "O O Zr Si O O O O Zr Si O O O O Zr Si O O O O Zr Si O O O O Zr Si O O O O Zr Si O O O O Zr Si O O O O Zr Si O O O O Zr Si O O O O Zr Si O O O O Zr Si O O O O Zr Si O O O O Zr Si O O O O Zr Si O O O O Zr Si O O O O Zr Si O O O O Zr Si O O O O Zr Si O O O O Zr Si O O O O Zr Si O O O O Zr Si O O O O Zr Si O O O O Zr Si O O O O Zr Si O O O O Zr Si O O O O Zr Si O O O O Zr Si O O O O Zr Si O O O O Zr Si O O O O Zr Si O O O O Zr Si O O O O Zr Si O O Tm Au Tm Au Tm Au Tm Au Tm Au Tm Au Tm Au Tm Au Tm Au Tm Au Tm Au Tm Au Tm Au Tm Au Tm Au Tm Au Tm Au Tm Au Tm Au Tm Au Tm Au Tm Au Tm Au Tm Au Tm Au Tm Au Tm Au Tm Au Tm Au Tm Au Tm Au Tm Au Tm Au Tm Au Tm Au", "substrate_atoms": 192, "positions_from_the_learned_potential_A": [[-1.35, 1.09, 6.75], [-6.5, 3.94, 6.73], [-5.09, 5.04, 7.78], [-6.71, 2.52, 7.53], [-2.51, 2.24, 8.48], [-5.36, 2.82, 8.49], [-4.23, 0.42, 9.18], [-3.65, 4.63, 9.19], [-3.93, 2.52, 10.01], [-7.87, 5.04, 10.03], [-5.68, 1.36, 10.89], [-2.18, 3.68, 10.89], [-4.95, 3.68, 11.49], [-2.91, 1.36, 11.49], [-6.71, 2.52, 12.35], [-5.09, 5.04, 12.35], [-6.39, 4.6, 13.22], [-1.47, 0.44, 13.22], [-2.63, 2.96, 13.83], [-5.24, 2.08, 13.83], [-7.86, 5.04, 14.69], [-3.93, 2.52, 14.69], [-4.08, 3.89, 15.55], [-3.79, 1.15, 15.55], [-1.01, 1.15, 16.16], [-6.85, 3.89, 16.16], [-2.77, -0.0, 17.02], [-6.71, 2.52, 17.02], [-2.46, 2.08, 17.89], [-5.4, 2.96, 17.89], [-4.24, 0.44, 18.5], [-3.62, 4.6, 18.5], [-3.93, 2.52, 19.36], [-7.86, 5.04, 19.36], [-5.7, 1.35, 20.26], [-2.17, 3.69, 20.25], [-4.92, 3.66, 20.86], [-2.93, 1.37, 20.88], [-6.74, 2.5, 21.67], [-5.06, 5.02, 21.71], [-6.38, 4.55, 22.54], [-1.51, 0.46, 22.62], [-2.63, 3.04, 23.19], [-5.28, 2.09, 23.15], [-5.47, 0.04, 24.01], [-3.97, 2.56, 23.96], [-4.13, 3.84, 24.97], [-3.79, 1.24, 24.86], [-3.67, 6.14, 6.75], [-8.81, 8.98, 6.73], [-7.41, 10.08, 7.78], [-9.02, 7.56, 7.53], [-4.83, 7.28, 8.48], [-7.68, 7.86, 8.49], [-6.54, 5.46, 9.18], [-5.96, 9.67, 9.19], [-6.25, 7.56, 10.01], [-0.0, 0.0, 10.03], [-8.0, 6.4, 10.89], [-4.49, 8.72, 10.89], [-7.27, 8.72, 11.49], [-5.23, 6.41, 11.49], [-9.02, 7.56, 12.35], [-7.41, 10.08, 12.35], [-8.71, 9.65, 13.22], [-3.79, 5.48, 13.22], [-4.94, 8.0, 13.83], [-7.55, 7.12, 13.83], [-10.18, 10.08, 14.69], [-6.25, 7.56, 14.69], [-6.39, 8.93, 15.55], [-6.1, 6.2, 15.55], [-3.33, 6.2, 16.16], [-9.17, 8.93, 16.16], [-5.09, 5.04, 17.02], [-9.02, 7.56, 17.02], [-4.78, 7.12, 17.89], [-7.72, 8.0, 17.89], [-6.56, 5.48, 18.5], [-5.94, 9.65, 18.5], [-6.25, 7.56, 19.36], [-10.18, 10.08, 19.36], [-7.99, 6.4, 20.25], [-4.49, 8.73, 20.25], [-7.26, 8.73, 20.91], [-5.22, 6.4, 20.88], [-8.99, 7.58, 21.67], [-7.41, 10.08, 21.79], [-8.68, 9.66, 22.7], [-3.82, 5.48, 22.66], [-4.89, 8.01, 23.22], [-7.54, 7.18, 23.27], [-7.87, 5.04, 23.85], [-6.16, 7.49, 24.11], [-6.12, 8.81, 25.12], [-6.03, 6.03, 24.79], [-6.9, 1.09, 6.75], [-0.95, 3.94, 6.73], [0.46, 5.04, 7.78], [-1.16, 2.52, 7.53], [-8.06, 2.24, 8.48], [0.18, 2.82, 8.49], [-9.78, 0.42, 9.18], [-9.19, 4.63, 9.19], [-9.48, 2.52, 10.01], [-2.32, 5.04, 10.03], [-0.14, 1.36, 10.89], [-7.72, 3.68, 10.89], [-10.5, 3.68, 11.49], [-8.46, 1.36, 11.49], [-1.16, 2.52, 12.35], [-10.64, 5.04, 12.35], [-0.85, 4.6, 13.22], [-7.02, 0.44, 13.22], [-8.18, 2.96, 13.83], [-10.78, 2.08, 13.83], [-2.32, 5.04, 14.69], [-9.48, 2.52, 14.69], [-9.63, 3.89, 15.55], [-9.33, 1.15, 15.55], [-6.56, 1.15, 16.16], [-1.3, 3.89, 16.16], [-7.41, 10.08, 17.02], [-1.16, 2.52, 17.02], [-8.01, 2.08, 17.89], [0.15, 2.96, 17.89], [-9.79, 0.44, 18.5], [-9.17, 4.6, 18.5], [-9.48, 2.52, 19.36], [-2.32, 5.04, 19.36], [-0.14, 1.36, 20.25], [-7.74, 3.68, 20.25], [-10.51, 3.68, 20.88], [-8.47, 1.35, 20.91], [-1.15, 2.53, 21.69], [0.43, 5.06, 21.71], [-0.82, 4.61, 22.65], [-7.06, 0.43, 22.71], [-8.19, 2.9, 23.27], [-10.84, 2.08, 23.24], [0.84, 10.04, 24.01], [-9.56, 2.59, 24.12], [-9.68, 4.05, 24.81], [-9.6, 1.27, 25.13], [-9.22, 6.14, 6.75], [-3.26, 8.98, 6.73], [-1.86, 10.08, 7.78], [-3.47, 7.56, 7.53], [-10.37, 7.28, 8.48], [-2.13, 7.86, 8.49], [-0.99, 5.46, 9.18], [-0.41, 9.67, 9.19], [-0.7, 7.56, 10.01], [-5.55, 0.0, 10.03], [-2.45, 6.4, 10.89], [-10.04, 8.72, 10.89], [-1.72, 8.72, 11.49], [0.32, 6.41, 11.49], [-3.47, 7.56, 12.35], [-1.86, 10.08, 12.35], [-3.16, 9.65, 13.22], [-9.33, 5.48, 13.22], [0.61, 8.0, 13.83], [-2.0, 7.12, 13.83], [-4.63, 10.08, 14.69], [-0.7, 7.56, 14.69], [-0.84, 8.93, 15.55], [-0.55, 6.2, 15.55], [-8.88, 6.2, 16.16], [-3.62, 8.93, 16.16], [0.46, 5.04, 17.02], [-3.47, 7.56, 17.02], [-10.33, 7.12, 17.89], [-2.17, 8.0, 17.89], [-1.01, 5.48, 18.5], [-0.39, 9.65, 18.5], [-0.7, 7.56, 19.36], [-4.63, 10.08, 19.36], [-2.47, 6.39, 20.26], [-10.02, 8.74, 20.26], [-1.7, 8.71, 20.88], [0.29, 6.42, 20.86], [-3.48, 7.55, 21.69], [-2.77, 0.0, 21.71], [-3.12, 9.62, 22.61], [-9.36, 5.54, 22.55], [0.64, 7.99, 23.14], [-2.01, 7.05, 23.2], [-2.32, 5.04, 24.09], [-0.66, 7.52, 23.96], [-0.83, 8.84, 24.88], [-0.5, 6.24, 24.96], [-0.25, 1.43, 38.07], [-0.78, 4.31, 37.6], [-10.35, 3.59, 35.13], [-1.77, 2.15, 35.52], [-0.24, 1.43, 32.53], [-0.77, 4.31, 32.53], [-10.35, 3.58, 29.83], [-1.84, 2.15, 29.73], [-0.07, 1.55, 27.12], [-1.08, 4.25, 27.46], [-3.29, 2.87, 38.07], [-3.82, 5.75, 37.6], [-2.3, 5.03, 35.13], [-4.81, 3.59, 35.52], [-3.28, 2.87, 32.53], [-3.81, 5.75, 32.53], [-2.3, 5.02, 29.98], [-4.75, 3.59, 29.21], [-3.36, 2.56, 26.77], [-3.49, 5.81, 27.43], [-1.31, 7.19, 38.07], [-1.84, 10.07, 37.6], [-0.32, 9.35, 35.13], [-2.83, 7.91, 35.52], [-1.3, 7.19, 32.53], [-1.84, 10.07, 32.53], [-0.2, 9.38, 29.94], [-2.73, 7.9, 29.69], [-1.22, 7.49, 26.78], [-1.82, 10.08, 27.75], [-6.33, 4.31, 38.07], [-6.86, 7.19, 37.6], [-5.34, 6.47, 35.13], [-7.85, 5.03, 35.52], [-6.32, 4.31, 32.53], [-6.85, 7.19, 32.53], [-5.32, 6.47, 29.82], [-7.83, 5.02, 29.8], [-5.97, 4.7, 26.56], [-7.28, 7.09, 27.57], [-4.35, 8.63, 38.07], [-5.8, 1.43, 37.6], [-4.27, 0.7, 35.13], [-5.87, 9.35, 35.52], [-4.34, 8.63, 32.53], [-5.79, 1.43, 32.53], [-4.37, 0.67, 29.94], [-6.04, 9.39, 29.47], [-4.52, 8.51, 27.11], [-5.94, 1.39, 27.4], [-9.37, 5.75, 38.07], [-9.9, 8.63, 37.6], [-8.37, 7.91, 35.13], [0.21, 6.47, 35.52], [-9.36, 5.75, 32.53], [-9.89, 8.63, 32.53], [-8.47, 7.84, 29.98], [0.15, 6.46, 29.24], [-9.68, 5.37, 26.6], [-9.74, 8.66, 27.41], [-7.39, 10.07, 38.07], [-8.84, 2.87, 37.6], [-7.31, 2.15, 35.13], [-9.82, 0.71, 35.52], [-7.38, 10.07, 32.53], [-8.83, 2.87, 32.53], [-7.21, 2.2, 29.98], [-9.63, 0.66, 29.44], [-7.39, 10.08, 26.5], [-8.38, 2.97, 27.57]], "relaxed_positions_A": [[-1.35, 1.09, 6.75], [-6.5, 3.94, 6.73], [-5.09, 5.04, 7.78], [-6.71, 2.52, 7.53], [-2.51, 2.24, 8.48], [-5.36, 2.82, 8.49], [-4.23, 0.42, 9.18], [-3.65, 4.63, 9.19], [-3.93, 2.52, 10.01], [-7.87, 5.04, 10.03], [-5.68, 1.36, 10.89], [-2.18, 3.68, 10.89], [-4.95, 3.68, 11.49], [-2.91, 1.36, 11.49], [-6.71, 2.52, 12.35], [-5.09, 5.04, 12.35], [-6.39, 4.6, 13.22], [-1.47, 0.44, 13.22], [-2.63, 2.96, 13.83], [-5.24, 2.08, 13.83], [-7.86, 5.04, 14.69], [-3.93, 2.52, 14.69], [-4.08, 3.89, 15.55], [-3.79, 1.15, 15.55], [-1.01, 1.15, 16.16], [-6.85, 3.89, 16.16], [-2.77, 0.0, 17.02], [-6.71, 2.52, 17.02], [-2.46, 2.08, 17.89], [-5.4, 2.96, 17.89], [-4.24, 0.44, 18.5], [-3.62, 4.6, 18.5], [-3.93, 2.52, 19.36], [-7.86, 5.04, 19.36], [-5.71, 1.36, 20.22], [-2.15, 3.68, 20.22], [-4.91, 3.67, 20.82], [-2.94, 1.37, 20.84], [-6.74, 2.49, 21.69], [-5.06, 5.02, 21.7], [-6.39, 4.53, 22.5], [-1.5, 0.48, 22.58], [-2.65, 3.07, 23.12], [-5.26, 2.08, 23.1], [-5.45, 0.03, 24.05], [-3.95, 2.54, 23.92], [-4.14, 3.8, 24.96], [-3.71, 1.23, 24.8], [-3.67, 6.14, 6.75], [-8.81, 8.98, 6.73], [-7.41, 10.08, 7.78], [-9.02, 7.56, 7.53], [-4.83, 7.28, 8.48], [-7.68, 7.86, 8.49], [-6.54, 5.46, 9.18], [-5.96, 9.67, 9.19], [-6.25, 7.56, 10.01], [-0.0, 0.0, 10.03], [-8.0, 6.4, 10.89], [-4.49, 8.72, 10.89], [-7.27, 8.72, 11.49], [-5.23, 6.41, 11.49], [-9.02, 7.56, 12.35], [-7.41, 10.08, 12.35], [-8.71, 9.65, 13.22], [-3.79, 5.48, 13.22], [-4.94, 8.0, 13.83], [-7.55, 7.12, 13.83], [-10.18, 10.08, 14.69], [-6.25, 7.56, 14.69], [-6.39, 8.93, 15.55], [-6.1, 6.2, 15.55], [-3.33, 6.2, 16.16], [-9.17, 8.93, 16.16], [-5.09, 5.04, 17.02], [-9.02, 7.56, 17.02], [-4.78, 7.12, 17.89], [-7.72, 8.0, 17.89], [-6.56, 5.48, 18.5], [-5.94, 9.65, 18.5], [-6.25, 7.56, 19.36], [-10.18, 10.08, 19.36], [-8.0, 6.42, 20.22], [-4.49, 8.71, 20.22], [-7.25, 8.73, 20.87], [-5.24, 6.4, 20.85], [-8.99, 7.59, 21.68], [-7.4, 10.08, 21.77], [-8.69, 9.65, 22.67], [-3.82, 5.48, 22.63], [-4.91, 8.01, 23.2], [-7.55, 7.19, 23.24], [-7.86, 5.04, 23.84], [-6.17, 7.49, 24.1], [-6.13, 8.81, 25.13], [-6.04, 6.0, 24.72], [-6.9, 1.09, 6.75], [-0.95, 3.94, 6.73], [0.46, 5.04, 7.78], [-1.16, 2.52, 7.53], [-8.06, 2.24, 8.48], [0.18, 2.82, 8.49], [-9.78, 0.42, 9.18], [-9.19, 4.63, 9.19], [-9.48, 2.52, 10.01], [-2.32, 5.04, 10.03], [-0.14, 1.36, 10.89], [-7.72, 3.68, 10.89], [-10.5, 3.68, 11.49], [-8.46, 1.36, 11.49], [-1.16, 2.52, 12.35], [-10.64, 5.04, 12.35], [-0.85, 4.6, 13.22], [-7.02, 0.44, 13.22], [-8.18, 2.96, 13.83], [-10.78, 2.08, 13.83], [-2.32, 5.04, 14.69], [-9.48, 2.52, 14.69], [-9.63, 3.89, 15.55], [-9.33, 1.15, 15.55], [-6.56, 1.15, 16.16], [-1.3, 3.89, 16.16], [-7.41, 10.08, 17.02], [-1.16, 2.52, 17.02], [-8.01, 2.08, 17.89], [0.15, 2.96, 17.89], [-9.79, 0.44, 18.5], [-9.17, 4.6, 18.5], [-9.48, 2.52, 19.36], [-2.32, 5.04, 19.36], [-0.14, 1.37, 20.22], [-7.73, 3.67, 20.22], [-10.49, 3.69, 20.85], [-8.47, 1.35, 20.87], [-1.15, 2.54, 21.71], [0.43, 5.06, 21.7], [-0.81, 4.61, 22.63], [-7.04, 0.43, 22.67], [-8.18, 2.89, 23.25], [-10.82, 2.07, 23.21], [0.82, 10.05, 24.06], [-9.55, 2.59, 24.1], [-9.69, 4.08, 24.72], [-9.6, 1.28, 25.13], [-9.22, 6.14, 6.75], [-3.26, 8.98, 6.73], [-1.86, 10.08, 7.78], [-3.47, 7.56, 7.53], [-10.37, 7.28, 8.48], [-2.13, 7.86, 8.49], [-0.99, 5.46, 9.18], [-0.41, 9.67, 9.19], [-0.7, 7.56, 10.01], [-5.55, 0.0, 10.03], [-2.45, 6.4, 10.89], [-10.04, 8.72, 10.89], [-1.72, 8.72, 11.49], [0.32, 6.41, 11.49], [-3.47, 7.56, 12.35], [-1.86, 10.08, 12.35], [-3.16, 9.65, 13.22], [-9.33, 5.48, 13.22], [0.61, 8.0, 13.83], [-2.0, 7.12, 13.83], [-4.63, 10.08, 14.69], [-0.7, 7.56, 14.69], [-0.84, 8.93, 15.55], [-0.55, 6.2, 15.55], [-8.88, 6.2, 16.16], [-3.62, 8.93, 16.16], [0.46, 5.04, 17.02], [-3.47, 7.56, 17.02], [-10.33, 7.12, 17.89], [-2.17, 8.0, 17.89], [-1.01, 5.48, 18.5], [-0.39, 9.65, 18.5], [-0.7, 7.56, 19.36], [-4.63, 10.08, 19.36], [-2.48, 6.41, 20.22], [-10.02, 8.72, 20.22], [-1.69, 8.72, 20.84], [0.28, 6.41, 20.82], [-3.48, 7.54, 21.71], [-2.77, -0.0, 21.7], [-3.13, 9.61, 22.58], [-9.34, 5.56, 22.5], [0.63, 8.0, 23.1], [-1.98, 7.02, 23.12], [-2.31, 5.04, 24.16], [-0.68, 7.54, 23.92], [-0.92, 8.85, 24.81], [-0.49, 6.28, 24.96], [-0.26, 1.43, 37.68], [-0.79, 4.31, 37.22], [-10.36, 3.59, 34.74], [-1.78, 2.15, 35.14], [-0.25, 1.43, 32.14], [-0.78, 4.31, 32.14], [-10.34, 3.64, 29.51], [-1.78, 2.17, 29.62], [-0.04, 1.54, 27.05], [-1.14, 4.17, 27.17], [-3.3, 2.87, 37.68], [-3.83, 5.75, 37.22], [-2.3, 5.03, 34.74], [-4.81, 3.59, 35.14], [-3.29, 2.87, 32.14], [-3.82, 5.76, 32.14], [-2.3, 5.03, 29.65], [-4.78, 3.59, 29.04], [-3.34, 2.52, 26.69], [-3.47, 5.91, 27.17], [-1.32, 7.2, 37.68], [-1.85, 10.07, 37.22], [-0.33, 9.35, 34.74], [-2.84, 7.91, 35.14], [-1.31, 7.2, 32.14], [-1.84, 10.08, 32.14], [-0.26, 9.34, 29.67], [-2.82, 7.9, 29.62], [-1.27, 7.55, 26.7], [-1.84, 10.08, 27.55], [-6.34, 4.31, 37.68], [-6.87, 7.19, 37.22], [-5.34, 6.47, 34.74], [-7.85, 5.03, 35.14], [-6.33, 4.31, 32.14], [-6.86, 7.2, 32.14], [-5.36, 6.43, 29.51], [-7.85, 5.04, 29.78], [-5.87, 4.66, 26.43], [-7.35, 6.99, 27.27], [-4.36, 8.64, 37.68], [-5.81, 1.43, 37.22], [-4.28, 0.71, 34.74], [-5.88, 9.35, 35.14], [-4.35, 8.64, 32.14], [-5.8, 1.43, 32.14], [-4.35, 0.73, 29.67], [-5.93, 9.37, 29.48], [-4.57, 8.53, 27.05], [-5.93, 1.37, 27.13], [-9.38, 5.75, 37.68], [-9.91, 8.63, 37.22], [-8.38, 7.91, 34.74], [0.2, 6.47, 35.14], [-9.37, 5.76, 32.14], [-9.9, 8.64, 32.14], [-8.43, 7.89, 29.62], [0.18, 6.48, 29.05], [-9.83, 5.41, 26.44], [-9.77, 8.69, 27.13], [-7.4, 10.08, 37.68], [-8.85, 2.87, 37.22], [-7.32, 2.15, 34.74], [-9.83, 0.71, 35.14], [-7.39, 10.08, 32.14], [-8.84, 2.87, 32.14], [-7.27, 2.18, 29.61], [-9.76, 0.69, 29.47], [-7.4, 10.08, 26.48], [-8.34, 3.09, 27.26]], "largest_force_eV_per_A": 0.054}, "notes_on_the_results": {"warnings": ["In the joined cell, through much of the slab of TmAu, some distances between neighbours have changed by about 0.3 Å beyond any strain, so it may no longer have the structure that is named."]}, "run_times": ["structure search with the learned potential PET-MAD and D3 (262 atoms): 1,002 s on 16 vCPUs (AMD EPYC).", "r²SCAN+rVV10 potentials and edges of a bulk crystal in our DFT code (12 atoms): 5 s on 16 vCPUs (AMD EPYC).", "HSE06 band edges of a bulk crystal in our DFT code (12 atoms): 9 s on 16 vCPUs (AMD EPYC).", "r²SCAN+rVV10 relaxation of a slab in our DFT code, 3 runs (70 to 262 atoms): 154 to 1,605 s each on 16 vCPUs (Intel Xeon).", "r²SCAN+rVV10 single point of a slab in our DFT code (262 atoms): 768 s on 60 vCPUs (Intel Xeon).", "r²SCAN+rVV10 single point of a slab in our DFT code, 2 runs (70 to 192 atoms): 345 to 477 s each on 16 vCPUs (Intel Xeon)."]}